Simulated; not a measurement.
{"formula": "KP5", "space_group": "Pmc2_1", "property": "effective masses", "method": {"name": "r²SCAN+rVV10 without spin–orbit coupling or phonons, as the bare bands' conductivity masses, averaged over each edge's carriers at 300 K", "program": "The DFT code and BoltzTraP2 26.3.1", "known_error": "In our tests against HSE06 with spin–orbit coupling, r²SCAN's mean masses were 8% off for the electrons of 12 semiconductors and 13% off for the holes of nine, which were mostly too light."}, "notes": ["A carrier's mass is the harmonic mean over directions.", "The distance to the next band is the least at one k-point, among the states within 0.1 eV of the edge.", "Coordinates of k are in the reciprocal axes of the conventional cell.", "The remaining notes are on the crystal's structure and ground state.", "The gap in r²SCAN+rVV10 is typically 20 to 30% too narrow, by our tests."], "caution": "The crystal's structure or ground state is in some doubt; see the notes after the results.", "values": {"electron_mass_mₑ": 0.94, "electron_masses_by_direction_mₑ": {"along c": 0.51, "along a": 1.4, "along b": 2.0}, "electron_density_of_states_mass_mₑ": 1.0, "effective_density_of_conduction_states_at_300_K_per_cm3": 2.6e+19, "conduction_bottom_at": "zone-boundary point k = (0.5, 0, 0)", "distance_to_the_next_conduction_band_eV": 0.55, "hole_mass_mₑ": 2.4, "hole_masses_by_direction_mₑ": {"along a": 1.5, "along c": 2.3, "along b": 6.3}, "hole_density_of_states_mass_mₑ": 3.0, "effective_density_of_valence_states_at_300_K_per_cm3": 1.3e+20, "valence_top_at": "zone-boundary point k = (0, 0.5, 0)", "distance_to_the_next_valence_band_eV": 0.0}, "structure": {"cell": {"a": 6.528, "b": 7.056, "c": 12.475}, "sites": [["K", "2a", 0, 0.0116, 0], ["K", "2b", 0.5, 0.1822, 0.1595], ["P", "2a", 0, 0.3438, 0.2031], ["P", "2a", 0, 0.3802, 0.3737], ["P", "2a", 0, 0.3584, 0.6647], ["P", "2b", 0.5, 0.189, 0.5211], ["P", "2b", 0.5, 0.3825, 0.3882], ["P", "2b", 0.5, 0.3665, 0.6651], ["P", "4c", 0.2442, 0.4123, 0.9132], ["P", "4c", 0.2492, 0.2333, 0.7618]], "relaxed_in": "r²SCAN+rVV10", "starting_structure": "a guess, made by putting other elements into another crystal's structure, and relaxing or resizing it with learned potentials"}, "ground_state": {"method": "r²SCAN+rVV10", "program": "dft", "energy_above_hull_meV_per_atom": 0, "magnetic_order": "none"}, "notes_on_the_results": {"notes": ["The remaining notes are on the crystal's structure and ground state.", "Only estimates put some other structures of this formula higher, so one may still be lower. They rest partly on a stored DFT result in the DFT code's r²SCAN, shifted by a fit to the scale of the DFT code's r²SCAN+rVV10, and partly on a structure that a learned potential relaxed, and DFT didn't."]}, "run_times": {"this_property": ["r²SCAN+rVV10 single point with band energies, 6 runs (24 atoms, 18 k-points): from 7 s (bands at 20 k-points) to 92 s (bands at 320 k-points) on 16 vCPUs, summing to 4.5 min.", "BoltzTraP2, band interpolation and Boltzmann transport (24 atoms, 7 bands, 427 irreducible k-points): 9 s on 4 vCPUs (AMD EPYC).", "Together these used 72 vCPU-minutes."]}}